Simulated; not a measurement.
{"material": "Ia-3 Dy₂O₃(110) on P6₃/mmc InSe(0001)", "family": "junctions of semiconductors and insulators", "design": {"substrate": "InSe", "film": "Dy2O3", "fit": 1}, "method": "One abrupt interface between two stoichiometric slabs in vacuum, at 0 K, with the film strained to the substrate. Indices are on the axes of each space group's standard setting. Each crystal was relaxed beforehand in r²SCAN+rVV10 in VASP. The learned potential PET-MAD ranked its faces and endings, and with D3 chose the arrangement, and but for magnetic metals and some other magnets set the film's thinning and inner displacements and each slab's far face, which DFT holds as they are. r²SCAN+rVV10 in our DFT code (PAW, 480 eV, dipole correction) relaxed up to 6 Å on each side of the interface, and the same atoms of each slab alone, for up to three pairs of endings. The values are those of the pair with the highest work of separation less the cost of its two cuts, which is the potential's less what the bare slabs gain in DFT. Band edges are those of the unstrained bulk crystals in HSE06, plus any spin–orbit shift from r²SCAN in VASP, lined up by the atoms' potentials in each slab's middle, and followed to the interface along any field there.", "check_against_measurements": {"summary": "The valence offsets were compared with published measurements on 103 pairs, whatever face was measured, and the conduction offsets on 40, many of them derived from measured gaps. They were 0.91 and 0.93 eV off (root mean square). Half of the valence offsets were within 0.38 eV, but 19 missed by over 1 eV, and the worst by 3.9 eV. Sorted afterwards, those with a face that is said to be made neutral by a partly filled plane, or with a warning of a field, did no better than predicting no change, and those with a gap of over 6 eV were about 1.2 eV off. The work and the dipole are unchecked. About a fifth of the library was added after this comparison: most of its magnets, ordered alloys and semimetals, every crystal of over 24 atoms, and those with Pr, Nd or a noble gas.", "properties": {"valence offset": {"bar": "missed, with a mean error in a change of 0.92 eV, against a bar of 0.35 and 1.76 for predicting no change", "least_change_taken_as_resolved": "0.95 eV"}, "conduction offset": {"bar": "missed, with a mean error in a change of 0.70 eV, against a bar of 0.35 and 1.42 for predicting no change", "least_change_taken_as_resolved": "0.95 eV"}}}, "known_limit": "Where our DFT code holds a lanthanide's 4f shell in the core, it uses pslibrary's PAW files with an added f projector. That projector was set by agreement with VASP, so a repeat in VASP isn't wholly independent.", "warnings": ["The 4f electrons of Dy are held in the core, as for a trivalent atom, by pslibrary's PAW files with an added f projector that was set by agreement with VASP.", "Only those faces of Dy₂O₃ that have small cells were tried, so it may have one of lower energy.", "Nothing tests how far the two crystals would react in time, or whether this interface could be grown. Other faces, endings or oxygen contents can give very different values."], "substrate": {"formula": "InSe", "space_group": "P6_3/mmc", "lattice_lengths_A": [4.026, 4.026, 16.911], "face": "(0001)", "cells_in_the_ending": 1, "outer_planes_before_relaxing": "Se, In at 1.3 Å", "on_the_relaxed_bare_face": "each element's outermost atom lies at a depth of 0.0 Å for Se and 1.3 Å for In", "hse06_gap_eV": 1.12, "r2scan_rvv10_gap_without_spin_orbit_coupling_eV": 0.81, "spin_orbit_coupling_included": true, "bare_ionisation_energy_eV": 5.69, "bare_electron_affinity_eV": 4.57}, "film": {"formula": "Dy2O3", "space_group": "Ia-3", "lattice_lengths_A": [10.57, 10.57, 10.57], "face": "(110)", "cells_in_the_ending": 1, "outer_planes_before_relaxing": "Dy₃O₃, DyO₃ at 0.4 Å, DyO₃ at 1.9 Å, Dy₃O₂ at 2.2 Å", "on_the_relaxed_bare_face": "each element's outermost atom lies at a depth of 0.0 Å for O and 0.0 Å for Dy", "note": "The lattice lengths are the unstrained crystal's, and the bare levels the strained film's.", "hse06_gap_eV": 5.49, "r2scan_rvv10_gap_without_spin_orbit_coupling_eV": 4.43, "spin_orbit_coupling_included": true, "bare_ionisation_energy_eV": 5.89, "bare_electron_affinity_eV": 0.39}, "fit": "2 cells of Dy₂O₃(110) on 11 of InSe(0001), with [001] along [5-4-10], in 154.4 Å² and 332 atoms; the film is strained by +2.1% and −4.3% in the plane and +0.9% along its normal", "values": {"valence_offset_eV": -0.52, "conduction_offset_eV": 3.85, "work_of_separation_J_per_m2": 0.4, "shortest_distance_across_A": 2.83, "interface_dipole_eV": -0.32, "alignment": "straddling (type I), with the lower conduction edge in InSe and the higher valence edge in InSe"}, "standard_errors": {}, "definitions": {"valence_offset_eV": "The film's valence edge less the substrate's.", "conduction_offset_eV": "The film's conduction edge less the substrate's.", "work_of_separation_J_per_m2": "The energy to part the interface into two relaxed slabs, with the film still strained.", "shortest_distance_across_A": "The shortest distance between an atom of the substrate and one of the film.", "interface_dipole_eV": "How far joining raises the film's levels against the substrate's, from where a common vacuum level puts them."}, "search": ["the learned potential PET-MAD, with D3's dispersion, relaxed 32 placings of 2 pairs of endings, and has a work of separation of 0.51 J/m² for this one", "InSe ends, before relaxing and in one cell of its face, in Se, In at 1.3 Å", "Dy₂O₃ ends, before relaxing and in one cell of its face, in Dy₃O₃, DyO₃ at 0.4 Å, DyO₃ at 1.9 Å, Dy₃O₂ at 2.2 Å", "the potential has no spin, and was given Y in place of Dy"], "other_endings": ["in the same DFT with Dy₂O₃ ending in DyO₃, Dy₃O₂ at 0.4 Å, O at 0.6 Å, Dy₃O₃ at 2.1 Å, which ranks 0.03 J/m² behind: valence offset −0.64 eV, conduction offset +3.73 eV, dipole −0.23 eV and work of separation 0.38 J/m², with a bare ionisation energy of 6.10 eV for Dy₂O₃ and O–Se nearest across (its joined cell's furthest atom, of O, moved 0.25 Å)"], "bonding": "shortest distance across 2.83 Å (O–Se, the film's atom first); contacts within 1.17 times their covalent radii and 0.7 Å of both atoms' shortest: Dy–Se 4.5 per nm² at 3.02–3.64 Å", "structure": {"cell_A": [[-2.013, 10.459, 0.0], [-14.09, -3.486, 0.0], [0.0, 0.0, 56.0]], "symbols": "Se In In Se Se In In Se Se In In Se Se In In Se Se In In Se Se In In Se Se In In Se Se In In Se Se In In Se Se In In Se Se In In Se Se In In Se Se In In Se Se In In Se Se In In Se Se In In Se Se In In Se Se In In Se Se In In Se Se In In Se Se In In Se Se In In Se Se In In Se Se In In Se Se In In Se Se In In Se Se In In Se Se In In Se Se In In Se Se In In Se Se In In Se Se In In Se Se In In Se O Dy O O Dy Dy O O Dy O Dy O O O Dy Dy O O O Dy O Dy O O Dy Dy O O Dy O Dy O O O Dy Dy O O O Dy O Dy O O Dy Dy O O Dy O Dy O O O Dy Dy O O O Dy O Dy O O Dy Dy O O Dy O Dy O O O Dy Dy O O O Dy O Dy O O Dy Dy O O Dy O Dy O O O Dy Dy O O O Dy O Dy O O Dy Dy O O Dy O Dy O O O Dy Dy O O O Dy O Dy O O Dy Dy O O Dy O Dy O O O Dy Dy O O O Dy O Dy O O Dy Dy O O Dy O Dy O O O Dy Dy O O O Dy O Dy O O Dy Dy O O Dy O Dy O O O Dy Dy O O O Dy O Dy O O Dy Dy O O Dy O Dy O O O Dy Dy O O O Dy", "substrate_atoms": 132, "positions_from_the_learned_potential_A": [[-12.07, 2.33, 6.81], [-10.06, 1.17, 8.08], [-10.06, 1.16, 10.88], [-12.08, 2.32, 12.15], [-10.06, 1.16, 15.27], [-12.08, 2.32, 16.54], [-12.08, 2.32, 19.33], [-10.06, 1.16, 20.6], [-12.08, 2.32, 23.73], [-10.07, 1.17, 24.99], [-10.07, 1.19, 27.78], [-12.07, 2.28, 29.12], [-14.08, 5.82, 6.81], [-12.07, 4.66, 8.08], [-12.08, 4.65, 10.88], [-14.09, 5.81, 12.15], [-12.08, 4.65, 15.27], [-14.09, 5.81, 16.54], [-14.09, 5.81, 19.33], [-12.08, 4.65, 20.6], [-14.09, 5.81, 23.73], [-12.08, 4.65, 25.01], [-12.13, 4.58, 27.82], [-14.1, 5.77, 29.17], [-8.04, 2.33, 6.81], [-6.03, 1.17, 8.08], [-6.04, 1.16, 10.88], [-8.05, 2.32, 12.15], [-6.04, 1.16, 15.27], [-8.05, 2.32, 16.54], [-8.05, 2.32, 19.33], [-6.04, 1.16, 20.6], [-8.05, 2.32, 23.73], [-6.04, 1.17, 24.99], [-6.04, 1.16, 27.8], [-8.05, 2.28, 29.13], [-10.06, 5.82, 6.81], [-8.05, 4.66, 8.08], [-8.05, 4.65, 10.88], [-10.06, 5.81, 12.15], [-8.05, 4.65, 15.27], [-10.06, 5.81, 16.54], [-10.06, 5.81, 19.33], [-8.05, 4.65, 20.6], [-10.06, 5.81, 23.73], [-8.06, 4.64, 24.97], [-8.13, 4.52, 27.75], [-10.08, 5.77, 29.08], [-10.06, -1.16, 6.81], [-10.06, 8.14, 8.08], [-10.06, 8.13, 10.88], [-10.06, -1.16, 12.15], [-10.06, 8.13, 15.27], [-10.06, -1.16, 16.54], [-10.06, -1.16, 19.33], [-10.06, 8.13, 20.6], [-10.06, -1.16, 23.73], [-10.06, 8.13, 24.98], [-9.97, 8.12, 27.79], [-10.03, -1.19, 28.97], [-4.02, 2.33, 6.81], [-2.01, 1.17, 8.08], [-2.01, 1.16, 10.88], [-4.03, 2.32, 12.15], [-2.01, 1.16, 15.27], [-4.03, 2.32, 16.54], [-4.03, 2.32, 19.33], [-2.01, 1.16, 20.6], [-4.03, 2.32, 23.73], [-2.01, 1.16, 24.98], [-2.04, 1.12, 27.78], [-3.99, 2.33, 29.13], [-6.03, 5.82, 6.81], [-4.02, 4.66, 8.08], [-4.03, 4.65, 10.88], [-6.04, 5.81, 12.15], [-4.03, 4.65, 15.27], [-6.04, 5.81, 16.54], [-6.04, 5.81, 19.33], [-4.03, 4.65, 20.6], [-6.04, 5.81, 23.73], [-4.03, 4.64, 24.96], [-4.0, 4.58, 27.73], [-6.09, 5.81, 28.85], [-6.03, -1.16, 6.81], [-6.03, 8.14, 8.08], [-6.04, 8.13, 10.88], [-6.04, -1.16, 12.15], [-6.04, 8.13, 15.27], [-6.04, -1.16, 16.54], [-6.04, -1.16, 19.33], [-6.04, 8.13, 20.6], [-6.04, -1.16, 23.73], [-6.03, 8.14, 25.0], [-6.0, 8.26, 27.79], [-6.01, -1.14, 29.1], [-14.08, -1.16, 6.81], [-12.07, -2.32, 8.08], [-12.08, -2.32, 10.88], [-14.09, -1.16, 12.15], [-12.08, -2.32, 15.27], [-14.09, -1.16, 16.54], [-14.09, -1.16, 19.33], [-12.08, -2.32, 20.6], [-14.09, -1.16, 23.73], [-12.08, -2.33, 24.98], [-12.06, -2.42, 27.78], [-14.06, -1.14, 29.01], [-2.01, 5.82, 6.81], [-14.08, 1.17, 8.08], [-14.09, 1.16, 10.88], [-2.01, 5.81, 12.15], [-14.09, 1.16, 15.27], [-2.01, 5.81, 16.54], [-2.01, 5.81, 19.33], [-14.09, 1.16, 20.6], [-2.01, 5.81, 23.73], [-14.09, 1.17, 24.98], [-14.05, 1.22, 27.77], [-2.07, 5.83, 28.99], [-4.02, 9.3, 6.81], [-2.01, 8.14, 8.08], [-2.01, 8.13, 10.88], [-4.03, 9.3, 12.15], [-2.01, 8.13, 15.27], [-4.03, 9.3, 16.54], [-4.03, 9.3, 19.33], [-2.01, 8.13, 20.6], [-4.03, 9.3, 23.73], [-2.01, 8.14, 25.0], [-2.05, 8.2, 27.81], [-4.02, 9.33, 29.17], [-13.71, 2.69, 49.19], [-4.26, 3.76, 49.0], [-3.02, 5.55, 49.11], [-2.08, -0.42, 49.03], [-0.99, 4.54, 48.82], [-2.02, 9.76, 48.79], [-13.98, 5.81, 48.92], [-7.16, 6.91, 48.65], [-11.83, 1.79, 48.64], [-2.48, 2.78, 48.56], [-14.04, 4.03, 47.48], [-14.15, -2.73, 47.25], [-4.82, 4.63, 47.14], [-2.08, 8.32, 47.2], [-3.22, 6.34, 47.04], [-10.32, 4.59, 47.16], [-5.02, 7.55, 46.89], [-1.1, 5.55, 46.86], [-12.08, 3.23, 46.93], [-6.64, 5.91, 46.8], [-10.58, 6.15, 45.5], [-15.87, 6.28, 45.41], [-13.85, 5.22, 45.45], [-13.27, 0.36, 45.19], [-11.59, 1.89, 45.15], [-4.54, 3.61, 45.14], [-1.85, -0.09, 45.13], [-3.27, 5.5, 44.89], [-1.25, 4.44, 44.88], [-6.57, 4.54, 44.81], [-10.5, 4.86, 43.53], [-5.05, 7.48, 43.42], [-1.94, 8.69, 43.44], [-12.1, 3.17, 43.37], [-13.9, 4.41, 43.29], [-6.81, 6.12, 43.25], [-15.01, 2.43, 43.18], [-12.31, 6.09, 43.13], [-0.96, 2.98, 43.08], [-3.04, 6.74, 43.01], [-12.68, -2.47, 41.71], [-5.35, 8.94, 41.63], [-9.98, 3.85, 41.6], [-3.17, 5.08, 41.5], [-2.02, 9.72, 41.38], [-1.01, 4.49, 41.38], [-12.95, 0.41, 41.27], [-14.18, 5.12, 41.17], [-12.77, 7.01, 41.13], [-3.43, 7.96, 41.06], [-7.04, 5.72, 39.75], [-15.16, 2.51, 39.69], [-11.86, 2.88, 39.64], [-1.11, 3.06, 39.58], [-10.27, 4.57, 39.48], [-3.26, 6.34, 39.51], [-12.06, 5.8, 39.39], [-0.09, 0.28, 39.32], [-5.03, 4.98, 39.34], [-13.67, 4.12, 39.24], [-3.54, 7.91, 37.94], [-14.88, 1.05, 37.88], [-6.81, 6.96, 37.87], [-14.27, 5.58, 37.66], [-4.53, 3.61, 37.61], [-11.58, 1.87, 37.61], [-2.85, 5.14, 37.56], [-10.31, 3.75, 37.35], [-2.25, 9.66, 37.34], [-13.59, 2.8, 37.28], [-3.46, 6.62, 35.96], [-12.09, 5.73, 35.9], [-0.95, 3.43, 35.93], [-5.07, 4.91, 35.84], [-6.86, 6.15, 35.74], [-13.87, 4.37, 35.69], [-14.01, -2.8, 35.64], [-5.27, 7.86, 35.56], [-1.96, 8.22, 35.55], [-10.07, 4.98, 35.49], [-13.68, 2.74, 34.15], [-4.37, 3.68, 34.08], [-2.95, 5.55, 34.09], [-2.17, -0.13, 33.91], [-1.01, 4.48, 33.84], [-2.0, 9.7, 33.72], [-13.95, 5.59, 33.73], [-7.16, 6.82, 33.63], [-11.73, 1.79, 33.45], [-2.44, 2.71, 33.48], [-14.13, 3.87, 32.25], [-0.17, 0.83, 32.12], [-4.81, 4.61, 32.14], [-2.13, 8.1, 32.27], [-3.2, 6.25, 32.0], [-10.28, 4.63, 32.08], [-5.07, 7.4, 31.87], [-1.09, 5.44, 31.89], [-12.05, 3.49, 31.84], [-6.52, 5.76, 31.83], [-5.66, -0.8, 49.19], [-12.32, 7.24, 49.0], [-9.06, -1.42, 49.11], [-10.13, 3.07, 49.03], [-9.04, 8.03, 48.82], [-8.06, 2.78, 48.79], [-5.93, 2.32, 48.92], [-13.2, -0.06, 48.65], [-5.79, 8.76, 48.64], [-10.53, 6.27, 48.56], [-5.99, 0.54, 47.48], [-8.11, 4.24, 47.25], [-10.86, -2.34, 47.14], [-8.12, 1.34, 47.2], [-9.26, -0.64, 47.04], [-2.27, 1.1, 47.16], [-11.06, 0.58, 46.89], [-7.14, -1.42, 46.86], [-4.03, -0.26, 46.93], [-12.68, -1.07, 46.8], [-2.53, 2.66, 45.5], [-7.82, 2.79, 45.41], [-5.8, 1.73, 45.45], [-7.23, 7.33, 45.19], [-5.55, 8.86, 45.15], [-12.59, 7.09, 45.14], [-9.9, 3.39, 45.13], [-9.31, -1.48, 44.89], [-9.3, 7.92, 44.88], [-12.61, -2.44, 44.81], [-2.45, 1.37, 43.53], [-11.09, 0.51, 43.42], [-7.98, 1.72, 43.44], [-4.05, -0.32, 43.37], [-5.85, 0.92, 43.29], [-12.85, -0.85, 43.25], [-6.96, -1.06, 43.18], [-4.25, 2.61, 43.13], [-9.01, 6.47, 43.08], [-9.08, -0.23, 43.01], [-6.65, 4.5, 41.71], [-11.39, 1.97, 41.63], [-1.93, 0.37, 41.6], [-9.21, -1.89, 41.5], [-8.06, 2.74, 41.38], [-9.07, 7.97, 41.38], [-6.91, 7.38, 41.27], [-6.13, 1.63, 41.17], [-4.72, 3.52, 41.13], [-9.47, 0.99, 41.06], [-13.07, -1.26, 39.75], [-7.11, -0.98, 39.69], [-3.81, -0.61, 39.64], [-9.16, 6.54, 39.58], [-2.22, 1.08, 39.48], [-9.3, -0.63, 39.51], [-4.01, 2.32, 39.39], [-8.14, 3.77, 39.32], [-11.06, -1.99, 39.34], [-5.62, 0.63, 39.24], [-9.57, 0.94, 37.94], [-8.84, 8.02, 37.88], [-12.85, -0.01, 37.87], [-6.22, 2.09, 37.66], [-12.59, 7.1, 37.61], [-5.54, 8.84, 37.61], [-8.89, -1.83, 37.56], [-2.26, 0.27, 37.35], [-8.28, 2.69, 37.34], [-5.54, -0.68, 37.28], [-9.5, -0.35, 35.97], [-4.04, 2.24, 35.89], [-9.0, 6.92, 35.93], [-11.12, -2.06, 35.86], [-12.9, -0.82, 35.75], [-5.82, 0.88, 35.69], [-7.96, 4.17, 35.65], [-11.3, 0.9, 35.55], [-7.99, 1.25, 35.55], [-2.02, 1.5, 35.48], [-5.66, -0.76, 34.13], [-12.44, 7.18, 34.09], [-9.01, -1.43, 34.11], [-10.19, 3.36, 33.91], [-9.09, 7.95, 33.82], [-8.02, 2.72, 33.73], [-5.88, 2.09, 33.71], [-13.19, -0.15, 33.65], [-5.71, 8.74, 33.45], [-10.51, 6.2, 33.49], [-6.13, 0.33, 32.24], [-8.16, 4.31, 32.09], [-10.96, -2.33, 32.19], [-8.21, 1.11, 32.31], [-9.32, -0.72, 32.02], [-2.3, 1.1, 32.07], [-11.18, 0.46, 31.84], [-7.25, -1.55, 31.86], [-4.04, -0.09, 31.81], [-12.66, -1.17, 31.83]], "relaxed_positions_A": [[-12.07, 2.33, 6.81], [-10.06, 1.17, 8.08], [-10.06, 1.16, 10.88], [-12.08, 2.32, 12.15], [-10.06, 1.16, 15.27], [-12.08, 2.32, 16.54], [-12.08, 2.32, 19.33], [-10.06, 1.16, 20.6], [-12.08, 2.32, 23.73], [-10.06, 1.17, 25.01], [-10.09, 1.2, 27.81], [-12.07, 2.29, 29.18], [-14.08, 5.82, 6.81], [-12.07, 4.66, 8.08], [-12.08, 4.65, 10.88], [-14.09, 5.81, 12.15], [-12.08, 4.65, 15.27], [-14.09, 5.81, 16.54], [-14.09, 5.81, 19.33], [-12.08, 4.65, 20.6], [-14.09, 5.81, 23.73], [-12.08, 4.65, 25.02], [-12.13, 4.56, 27.83], [-14.1, 5.78, 29.12], [-8.04, 2.33, 6.81], [-6.03, 1.17, 8.08], [-6.04, 1.16, 10.88], [-8.05, 2.32, 12.15], [-6.04, 1.16, 15.27], [-8.05, 2.32, 16.54], [-8.05, 2.32, 19.33], [-6.04, 1.16, 20.6], [-8.05, 2.32, 23.73], [-6.04, 1.17, 25.0], [-6.06, 1.15, 27.8], [-8.05, 2.3, 29.13], [-10.06, 5.82, 6.81], [-8.05, 4.66, 8.08], [-8.05, 4.65, 10.88], [-10.06, 5.81, 12.15], [-8.05, 4.65, 15.27], [-10.06, 5.81, 16.54], [-10.06, 5.81, 19.33], [-8.05, 4.65, 20.6], [-10.06, 5.81, 23.73], [-8.06, 4.64, 24.98], [-8.11, 4.53, 27.74], [-10.07, 5.78, 29.03], [-10.06, -1.16, 6.81], [-10.06, 8.14, 8.08], [-10.06, 8.13, 10.88], [-10.06, -1.16, 12.15], [-10.06, 8.13, 15.27], [-10.06, -1.16, 16.54], [-10.06, -1.16, 19.33], [-10.06, 8.13, 20.6], [-10.06, -1.16, 23.73], [-10.06, 8.13, 25.0], [-9.99, 8.14, 27.79], [-10.05, -1.19, 28.97], [-4.02, 2.33, 6.81], [-2.01, 1.17, 8.08], [-2.01, 1.16, 10.88], [-4.03, 2.32, 12.15], [-2.01, 1.16, 15.27], [-4.03, 2.32, 16.54], [-4.03, 2.32, 19.33], [-2.01, 1.16, 20.6], [-4.03, 2.32, 23.73], [-2.01, 1.16, 24.99], [-2.06, 1.08, 27.79], [-4.02, 2.32, 29.09], [-6.03, 5.82, 6.81], [-4.02, 4.66, 8.08], [-4.03, 4.65, 10.88], [-6.04, 5.81, 12.15], [-4.03, 4.65, 15.27], [-6.04, 5.81, 16.54], [-6.04, 5.81, 19.33], [-4.03, 4.65, 20.6], [-6.04, 5.81, 23.73], [-4.03, 4.64, 24.97], [-3.99, 4.58, 27.73], [-6.07, 5.81, 28.82], [-6.03, -1.16, 6.81], [-6.03, 8.14, 8.08], [-6.04, 8.13, 10.88], [-6.04, -1.16, 12.15], [-6.04, 8.13, 15.27], [-6.04, -1.16, 16.54], [-6.04, -1.16, 19.33], [-6.04, 8.13, 20.6], [-6.04, -1.16, 23.73], [-6.03, 8.15, 25.01], [-6.01, 8.27, 27.8], [-6.02, -1.16, 29.11], [-14.08, -1.16, 6.81], [-12.07, -2.32, 8.08], [-12.08, -2.32, 10.88], [-14.09, -1.16, 12.15], [-12.08, -2.32, 15.27], [-14.09, -1.16, 16.54], [-14.09, -1.16, 19.33], [-12.08, -2.32, 20.6], [-14.09, -1.16, 23.73], [-12.07, -2.33, 24.98], [-12.07, -2.41, 27.77], [-14.09, -1.14, 28.98], [-2.01, 5.82, 6.81], [-14.08, 1.17, 8.08], [-14.09, 1.16, 10.88], [-2.01, 5.81, 12.15], [-14.09, 1.16, 15.27], [-2.01, 5.81, 16.54], [-2.01, 5.81, 19.33], [-14.09, 1.16, 20.6], [-2.01, 5.81, 23.73], [-14.09, 1.17, 25.0], [-14.02, 1.22, 27.78], [-2.05, 5.82, 28.97], [-4.02, 9.3, 6.81], [-2.01, 8.14, 8.08], [-2.01, 8.13, 10.88], [-4.03, 9.3, 12.15], [-2.01, 8.13, 15.27], [-4.03, 9.3, 16.54], [-4.03, 9.3, 19.33], [-2.01, 8.13, 20.6], [-4.03, 9.3, 23.73], [-2.01, 8.15, 25.01], [-2.07, 8.2, 27.81], [-4.02, 9.31, 29.2], [-13.7, 2.69, 49.13], [-4.26, 3.76, 48.94], [-3.01, 5.55, 49.05], [-2.07, -0.41, 48.97], [-0.99, 4.55, 48.76], [-2.02, 9.76, 48.74], [-13.97, 5.81, 48.86], [-7.16, 6.91, 48.59], [-11.83, 1.79, 48.58], [-2.47, 2.79, 48.5], [-14.04, 4.03, 47.42], [-14.14, -2.73, 47.19], [-4.82, 4.63, 47.08], [-2.08, 8.32, 47.14], [-3.22, 6.34, 46.99], [-10.32, 4.59, 47.1], [-5.01, 7.56, 46.83], [-1.09, 5.55, 46.8], [-12.07, 3.23, 46.88], [-6.63, 5.91, 46.74], [-10.57, 6.15, 45.44], [-15.87, 6.28, 45.35], [-13.85, 5.22, 45.39], [-13.27, 0.36, 45.13], [-11.59, 1.89, 45.09], [-4.53, 3.61, 45.08], [-1.85, -0.09, 45.08], [-3.26, 5.5, 44.83], [-1.25, 4.44, 44.83], [-6.56, 4.54, 44.75], [-10.49, 4.86, 43.47], [-5.04, 7.48, 43.37], [-1.93, 8.69, 43.39], [-12.1, 3.17, 43.31], [-13.89, 4.41, 43.23], [-6.81, 6.12, 43.2], [-15.0, 2.43, 43.12], [-12.3, 6.1, 43.07], [-0.95, 2.99, 43.02], [-3.03, 6.75, 42.96], [-12.68, -2.47, 41.65], [-5.35, 8.94, 41.57], [-9.97, 3.86, 41.54], [-3.16, 5.09, 41.44], [-2.01, 9.72, 41.33], [-1.01, 4.49, 41.33], [-12.94, 0.41, 41.21], [-14.18, 5.12, 41.11], [-12.77, 7.01, 41.08], [-3.42, 7.97, 41.0], [-7.03, 5.72, 39.7], [-15.16, 2.51, 39.63], [-11.86, 2.88, 39.58], [-1.1, 3.06, 39.53], [-10.26, 4.57, 39.42], [-3.26, 6.35, 39.45], [-12.06, 5.81, 39.34], [-0.08, 0.29, 39.27], [-5.02, 4.98, 39.28], [-13.66, 4.12, 39.18], [-3.53, 7.92, 37.88], [-14.87, 1.06, 37.83], [-6.81, 6.97, 37.81], [-14.26, 5.58, 37.6], [-4.53, 3.62, 37.55], [-11.57, 1.88, 37.55], [-2.85, 5.15, 37.5], [-10.3, 3.76, 37.29], [-2.24, 9.67, 37.28], [-13.58, 2.81, 37.22], [-3.46, 6.63, 35.93], [-12.09, 5.73, 35.84], [-0.95, 3.43, 35.87], [-5.06, 4.92, 35.78], [-6.85, 6.16, 35.7], [-13.87, 4.38, 35.67], [-13.99, -2.8, 35.58], [-5.26, 7.87, 35.49], [-1.96, 8.23, 35.48], [-10.07, 4.99, 35.45], [-13.67, 2.74, 34.1], [-4.36, 3.68, 34.05], [-2.94, 5.56, 34.05], [-2.18, -0.12, 33.85], [-1.0, 4.47, 33.81], [-1.99, 9.71, 33.68], [-13.95, 5.59, 33.68], [-7.14, 6.84, 33.58], [-11.74, 1.78, 33.41], [-2.44, 2.73, 33.44], [-14.13, 3.86, 32.25], [-0.17, 0.83, 32.06], [-4.84, 4.62, 32.12], [-2.13, 8.11, 32.22], [-3.2, 6.25, 31.99], [-10.29, 4.63, 32.07], [-5.08, 7.42, 31.79], [-1.09, 5.43, 31.83], [-12.05, 3.48, 31.74], [-6.54, 5.77, 31.8], [-5.65, -0.8, 49.13], [-12.31, 7.25, 48.94], [-9.05, -1.42, 49.05], [-10.13, 3.07, 48.97], [-9.04, 8.03, 48.76], [-8.05, 2.79, 48.74], [-5.92, 2.33, 48.86], [-13.19, -0.06, 48.59], [-5.79, 8.76, 48.58], [-10.52, 6.27, 48.5], [-5.98, 0.55, 47.42], [-8.11, 4.25, 47.19], [-10.86, -2.34, 47.08], [-8.11, 1.35, 47.14], [-9.26, -0.63, 46.99], [-2.26, 1.11, 47.1], [-11.05, 0.59, 46.83], [-7.13, -1.42, 46.8], [-4.02, -0.25, 46.88], [-12.67, -1.06, 46.74], [-2.52, 2.67, 45.44], [-7.82, 2.8, 45.35], [-5.8, 1.73, 45.39], [-7.23, 7.33, 45.13], [-5.55, 8.86, 45.09], [-12.58, 7.1, 45.08], [-9.9, 3.4, 45.08], [-9.3, -1.47, 44.83], [-9.3, 7.93, 44.83], [-12.6, -2.43, 44.75], [-2.44, 1.37, 43.47], [-11.08, 0.51, 43.37], [-7.97, 1.72, 43.39], [-4.04, -0.31, 43.31], [-5.84, 0.92, 43.23], [-12.84, -0.85, 43.2], [-6.95, -1.05, 43.12], [-4.25, 2.61, 43.07], [-9.0, 6.47, 43.02], [-9.07, -0.22, 42.96], [-6.64, 4.5, 41.65], [-11.39, 1.97, 41.57], [-1.92, 0.37, 41.54], [-9.2, -1.89, 41.44], [-8.05, 2.75, 41.33], [-9.06, 7.98, 41.33], [-6.9, 7.38, 41.21], [-6.13, 1.64, 41.11], [-4.71, 3.53, 41.08], [-9.46, 0.99, 41.0], [-13.07, -1.25, 39.7], [-7.1, -0.97, 39.63], [-3.8, -0.6, 39.58], [-9.15, 6.55, 39.53], [-2.21, 1.08, 39.42], [-9.3, -0.62, 39.45], [-4.01, 2.32, 39.34], [-8.13, 3.77, 39.27], [-11.06, -1.99, 39.28], [-5.61, 0.64, 39.18], [-9.57, 0.94, 37.88], [-8.83, 8.03, 37.83], [-12.85, -0.01, 37.81], [-6.21, 2.09, 37.6], [-12.58, 7.11, 37.55], [-5.54, 8.85, 37.55], [-8.89, -1.83, 37.5], [-2.25, 0.27, 37.29], [-8.28, 2.7, 37.28], [-5.53, -0.68, 37.22], [-9.49, -0.35, 35.93], [-4.04, 2.24, 35.83], [-9.0, 6.92, 35.86], [-11.1, -2.05, 35.8], [-12.88, -0.82, 35.71], [-5.81, 0.89, 35.66], [-7.95, 4.18, 35.59], [-11.29, 0.9, 35.48], [-7.99, 1.25, 35.49], [-2.01, 1.5, 35.45], [-5.66, -0.76, 34.08], [-12.44, 7.18, 34.06], [-9.0, -1.42, 34.06], [-10.2, 3.38, 33.86], [-9.08, 7.95, 33.79], [-8.02, 2.74, 33.69], [-5.88, 2.1, 33.66], [-13.17, -0.14, 33.6], [-5.71, 8.73, 33.4], [-10.5, 6.22, 33.45], [-6.12, 0.34, 32.24], [-8.17, 4.31, 32.04], [-10.97, -2.31, 32.17], [-8.21, 1.13, 32.26], [-9.32, -0.71, 32.01], [-2.3, 1.11, 32.06], [-11.19, 0.48, 31.75], [-7.25, -1.54, 31.8], [-4.05, -0.08, 31.73], [-12.66, -1.16, 31.8]], "largest_force_eV_per_A": 0.036}, "run_times": ["structure search with the learned potential PET-MAD and D3 (332 atoms): 588 s on 16 vCPUs (AMD EPYC).", "r²SCAN+rVV10 potentials and edges of a bulk crystal in our DFT code, 2 runs (8 to 40 atoms): 8 to 9 s each on 16 vCPUs (AMD EPYC, Intel Xeon).", "HSE06 band edges of a bulk crystal in our DFT code (8 atoms): 14 s on 16 vCPUs (Intel Xeon).", "HSE06 band edges of a bulk crystal in our DFT code (40 atoms): 116 s on 60 vCPUs (AMD EPYC).", "r²SCAN+rVV10 relaxation of a slab in our DFT code, 2 runs (332 atoms): 2,503 to 3,070 s each on 60 vCPUs (Intel Xeon).", "r²SCAN+rVV10 single point of a slab in our DFT code, 2 runs (332 atoms): 665 to 727 s each on 60 vCPUs (Intel Xeon).", "r²SCAN+rVV10 relaxation of a slab in our DFT code, 3 runs (132 to 200 atoms): 181 to 431 s each on 16 vCPUs (Intel Xeon).", "r²SCAN+rVV10 single point of a slab in our DFT code, 3 runs (132 to 200 atoms): 88 to 135 s each on 16 vCPUs (AMD EPYC, Intel Xeon)."]}